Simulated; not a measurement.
{"formula": "SrGe7P12", "space_group": "R-3", "property": "Bader charges", "method": {"name": "r²SCAN, with Bader's analysis of the density", "program": "our DFT code", "known_error": "In our tests on over 100 crystals, our DFT code's and VASP's mean charges of an element differed by 0.01 e in the median, and by about 0.3 e at most, in perchlorates, where our DFT code's match a calculation with all the electrons."}, "notes": ["Sites are numbered by element in the order of the structure's list, and are given only where an element's atoms differ by 0.05 e or more.", "A Bader charge is not an oxidation state: in a salt it's usually smaller, and in an alloy it also counts how the atoms share the space.", "Our own script averages the atoms' charges, and gives any maximum of the density on a bond between two like atoms of a non-metal or metalloid to those atoms.", "The remaining notes are on the crystal's structure and ground state.", "The gap in r²SCAN is typically 20 to 30% too narrow, by our tests."], "values": {"mean_charges_e": {"Sr": 1.6, "Ge": 0.57, "P": -0.46}, "charges_of_unlike_sites_e": {"Ge1": 0.76, "Ge2": 0.53}, "mean_basin_volumes_Å3": {"Sr": 22.5, "Ge": 16.5, "P": 24.3}}, "structure": {"cell": {"a": 12.709, "c": 9.214}, "sites": [["Sr", "3a", 0, 0, 0], ["Ge", "3b", 0, 0, 0.5], ["Ge", "18f", 0.0302, 0.429, 0.0465], ["P", "18f", 0.0046, 0.5696, 0.7033], ["P", "18f", 0.0664, 0.8949, 0.6853]], "relaxed_in": "r²SCAN", "starting_structure": "a guess, made by putting other elements into another crystal's structure, and relaxing or resizing it with learned potentials"}, "ground_state": {"method": "r²SCAN", "program": "our DFT code", "energy_above_hull_meV_per_atom": 0, "magnetic_order": "none"}, "run_times": {"this_property": ["Our DFT code, r²SCAN single point with Bader charges (20 atoms, 100 k-points): 12 s on 16 vCPUs (AMD EPYC)."]}}